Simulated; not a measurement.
{"subject": "Diffusion of As in place of Si, with one Si vacancy, along the (211) twin boundary of WSi2 (C11b)", "series": ["Vacancies, alone or with a guest, diffusing along the (211) twin boundary of WSi2 (C11b), in which the moving element changes", "Diffusion of As in place of Si, with one Si vacancy, along grain boundaries of WSi2 (C11b), in which the boundary changes"], "method": "Plane-wave PAW r²SCAN, at a cutoff of 390 eV, with no spin–orbit coupling, zero-point energy, tunnelling or entropy. The periodic cell has 162 sites and one defect, 8.4 Å from its images. Its size is fixed, as are the atoms at its second boundary, 12.9 Å away. The perfect crystal's cell has 81 sites, and meshes that are about as dense. The perfect crystal's lowest form was also relaxed in r²SCAN in a cell of 432 sites. That changes its lowest energy by -0.36 eV in r²SCAN, -0.30 eV in PBEsol and -0.30 eV in RPBE, and the segregation energies count from there. The perfect crystal's barriers are still the smaller cell's. A learned potential proposed the defect's forms and the hops between them, some of several atoms at once, within about 4.5 Å of the boundary. An optimiser of ours then relaxed on r²SCAN's forces the forms that might be lowest, and the forms and saddles of the lowest routes, aiming at 0.03 eV/Å, on 4 k-points and with a Gaussian smearing of 0.25 eV. Those runs had no spin. It passed by those of the host's hops that the potential, corrected by the case's DFT results, put about 0.3 eV or more under their route's top. Hops in which atoms pass from site to site in a ring round the cell, or that take an antisite about half its width from the rest of the defect, were left out. Each relaxed hop was traced from end to end, in steps that move no atom by more than about 1 Å, so a short one may have no points but its ends and its top. No frequencies were calculated. Each energy is a single point on 27 k-points, with a search for lower electronic states, extrapolated from a smearing of 0.15 eV. There the program solves a few k-points and interpolates to the rest, and the search's trials take a coarser mesh. The other methods are such single points on r²SCAN's deciding structures, on 27 k-points, scaled to their own volume of WSi2: PBEsol (330 eV, lengths × 0.9988) and RPBE (330 eV, lengths × 1.011). Lengths, charges and moments are r²SCAN's. A route is a chain of hops that carries As on without end, at least partly along the named direction, and its migration barrier is its highest point over that defect's lowest form. A guest and its vacancy or extra atom travel together, within about half the cell's width, so routes on which they part are left out. Of the host's atoms only Si was sent from site to site, so forms and routes with antisites weren't sought, though any that turned up count. They could raise or lower the barrier. Each migration barrier counts from the lowest state in its own cell, so where the boundary binds the mover it can have a higher one than the crystal and still carry more.", "known_errors": "In random cases without a gap, a second search, twice as hard and on another potential, changed the easiest direction's value by 0.03 eV on average (2% of the mean value), and by over 0.1 eV in 4 of 32, and the other direction's by 0.02 eV on average (1% of the mean value), and by over 0.1 eV in 3 of 32. In tests, mostly of metals' grain boundaries, a new search in a cell of about twice the area changed the easiest direction's value by 0.15 eV on average (8% of the mean value), and by over 0.1 eV in 7 of 12, and the other direction's by 0.13 eV on average (6% of the mean value), and by over 0.1 eV in 3 of 11. One ordered boundary or interface at 0 K isn't a real one, which is more disordered and has many routes. In MoSi2 and WSi2 a defect's energy can converge slowly with the cell's size. So a weak binding's sign may differ at a lower coverage. ", "lab_check": "Too few measurements could be compared to pass or fail our migration barriers in conducting compounds. The mean error of r²SCAN was 1.56 eV for 3 loosely measured activation energies of guests in films of TiN (205% of their size, with all of ours too high). Such measurements disagree widely, and a film may have open gaps between its grains.", "clean_boundary": {"method": "r²SCAN", "crystal": "C11b", "disorientation_deg": 42.16, "energy_J_m2": 1.596, "excess_volume_A": 0.22, "work_of_separation_J_m2": 3.33, "roomiest_hole_radius_A": 2.23, "roomiest_hole_radius_in_the_bulk_A": 1.74, "repeat_in_coincidence_cells": 1, "found_by": "A search of 1,173 trials on interatomic potentials, ranked by the learned PET-MAD, varied the grains' slide, the boundary's number of atoms and its repeat, at the crystal's composition. r²SCAN relaxed the lowest candidates, and this is the lowest of those that ended soundly, or the simplest that ties with it."}, "in_the_perfect_crystal": [{"defect": "As in place of Si, with one Si vacancy", "searched": {"PET-MAD": {"starts": 42, "forms": 11, "paths": 15}, "r²SCAN": {"forms": 3, "paths": 2}}, "forms": [{"form": "A", "As": {"neighbours_A": {"W": [2.57, 2.57, 2.57, 2.57, 2.8], "Si": [2.76, 2.77, 2.77, 2.77, 3.23, 3.23, 3.23, 3.23]}, "next_atom_beyond_those_A": 3.96, "Voronoi_volume_A3": 15.7, "from_the_nearest_Si_site_A": 0.2, "Bader_charge_e": -0.59}, "emptiest_Si_site_before_it_was_emptied": {"neighbours_A": {"Si": [2.58, 2.63, 2.63, 2.63, 2.63, 3.21, 3.21, 3.21, 3.21], "W": [2.61, 2.61, 2.61, 2.61, 2.61]}, "next_atom_beyond_those_A": 4.12, "Voronoi_volume_A3": 13.4}, "nearest_atom_to_that_site_now_A": 2.37, "As_to_that_A": 2.37, "over_the_lowest_form_eV": {"r²SCAN": 0.0}}, {"form": "B", "As": {"neighbours_A": {"W": [2.54, 2.6, 2.65, 2.65, 2.78], "Si": [2.63, 2.63, 2.69, 2.78, 3.04, 3.04]}, "next_atom_beyond_those_A": 3.34, "Voronoi_volume_A3": 15.3, "from_the_nearest_Si_site_A": 0.18, "Bader_charge_e": -0.5}, "emptiest_Si_site_before_it_was_emptied": {"neighbours_A": {"Si": [2.58, 2.63, 2.63, 2.63, 2.63, 3.21, 3.21, 3.21, 3.21], "W": [2.61, 2.61, 2.61, 2.61, 2.61]}, "next_atom_beyond_those_A": 4.12, "Voronoi_volume_A3": 13.4}, "nearest_atom_to_that_site_now_A": 2.43, "As_to_that_A": 2.45, "over_the_lowest_form_eV": {"r²SCAN": 0.18}}, {"form": "C", "As": {"neighbours_A": {"W": [2.59, 2.59, 2.63, 2.64, 2.64], "Si": [2.64, 2.64, 2.64, 2.71, 2.71, 3.22, 3.22, 3.34]}, "next_atom_beyond_those_A": 3.99, "Voronoi_volume_A3": 14.0, "from_the_nearest_Si_site_A": 0.06, "Bader_charge_e": -0.59}, "emptiest_Si_site_before_it_was_emptied": {"neighbours_A": {"Si": [2.58, 2.63, 2.63, 2.63, 2.63, 3.21, 3.21, 3.21, 3.21], "W": [2.61, 2.61, 2.61, 2.61, 2.61]}, "next_atom_beyond_those_A": 4.12, "Voronoi_volume_A3": 13.4}, "nearest_atom_to_that_site_now_A": 2.44, "As_to_that_A": 3.15, "over_the_lowest_form_eV": {"r²SCAN": 0.38}}], "main_hops": [{"hop": 1, "between_forms": ["B", "B"], "atoms_that_move_A": [["As", 2.27]], "As_at_the_top": {"neighbours_A": {"W": [2.4, 2.4], "Si": [2.46, 2.46]}, "next_atom_beyond_those_A": 2.92, "Voronoi_volume_A3": 16.9, "Bader_charge_e": -0.48}, "top_over_its_two_ends_eV": {"r²SCAN": [0.73, 0.73]}, "top_over_the_lowest_form_eV": {"r²SCAN": 0.91}}, {"hop": 2, "between_forms": ["B", "C"], "atoms_that_move_A": [["Si", 2.41]], "Si_at_the_top": {"neighbours_A": {"Si": [2.37, 2.39], "W": [2.38, 2.4]}, "next_atom_beyond_those_A": 2.85, "Voronoi_volume_A3": 16.4, "Bader_charge_e": 0.06}, "top_over_its_two_ends_eV": {"r²SCAN": [0.82, 0.62]}, "top_over_the_lowest_form_eV": {"r²SCAN": 1.0}}], "lowest_route_in_any_direction": {"hops_in_a_repeat": 10, "repeat_A": 4.54, "highest_hop": 2, "migration_barrier_eV": {"r²SCAN": 1.0, "PBEsol": 0.99, "RPBE": 0.91}}}], "at_the_boundary": [{"defect": "As in place of Si, with one Si vacancy", "searched": {"PET-MAD": {"starts": 169, "forms": 151, "paths": 280}, "r²SCAN": {"forms": 23, "paths": 15, "further_tops_looked_at": 8}}, "forms": [{"form": "A", "As": {"height_A": 0.0, "neighbours_A": {"W": [2.65, 2.68, 2.7, 2.71, 3.24, 3.24], "Si": [2.73, 2.73, 2.83, 2.83, 3.04, 3.04]}, "next_atom_beyond_those_A": 3.52, "Voronoi_volume_A3": 16.8, "from_the_nearest_Si_site_A": 0.14, "Bader_charge_e": -0.42}, "emptiest_Si_site_before_it_was_emptied": {"height_A": 0.0, "neighbours_A": {"Si": [2.4, 2.4, 2.57, 2.78, 2.78], "W": [2.47, 2.48, 2.48, 2.5]}, "next_atom_beyond_those_A": 3.38, "Voronoi_volume_A3": 13.2}, "nearest_atom_to_that_site_now_A": 2.2, "As_to_that_A": 2.42, "over_the_lowest_form_eV": {"r²SCAN": 0.0}}, {"form": "B", "As": {"height_A": 2.38, "neighbours_A": {"W": [2.55, 2.59, 2.6, 2.69, 2.8], "Si": [2.74, 2.78, 2.79, 2.82, 3.08, 3.23, 3.27, 3.28]}, "next_atom_beyond_those_A": 3.79, "Voronoi_volume_A3": 16.0, "from_the_nearest_Si_site_A": 0.24, "Bader_charge_e": -0.6}, "emptiest_Si_site_before_it_was_emptied": {"height_A": 1.99, "neighbours_A": {"Si": [2.4, 2.58, 2.62, 2.63, 2.64], "W": [2.58, 2.6, 2.61, 2.63, 2.65]}, "next_atom_beyond_those_A": 3.23, "Voronoi_volume_A3": 13.4}, "nearest_atom_to_that_site_now_A": 1.99, "As_to_that_A": 2.35, "over_the_lowest_form_eV": {"r²SCAN": 0.4}}, {"form": "C", "As": {"height_A": 1.18, "neighbours_A": {"Si": [2.45, 2.57, 2.69, 2.8, 2.83, 3.08, 3.09], "W": [2.5, 2.59, 2.61, 2.64]}, "next_atom_beyond_those_A": 3.38, "Voronoi_volume_A3": 14.4, "from_the_nearest_Si_site_A": 0.04, "Bader_charge_e": -0.66}, "emptiest_Si_site_before_it_was_emptied": {"height_A": 0.0, "neighbours_A": {"Si": [2.4, 2.4, 2.57, 2.78, 2.78], "W": [2.47, 2.48, 2.48, 2.5]}, "next_atom_beyond_those_A": 3.38, "Voronoi_volume_A3": 13.2}, "nearest_atom_to_that_site_now_A": 2.17, "As_to_that_A": 4.19, "over_the_lowest_form_eV": {"r²SCAN": 0.41}}, {"form": "D", "As": {"height_A": 2.0, "neighbours_A": {"Si": [2.52, 2.78, 2.79, 2.81], "W": [2.54, 2.55, 2.61, 2.62, 2.84]}, "next_atom_beyond_those_A": 3.26, "Voronoi_volume_A3": 16.0, "from_the_nearest_Si_site_A": 0.22, "Bader_charge_e": -0.62}, "emptiest_Si_site_before_it_was_emptied": {"height_A": 2.45, "neighbours_A": {"Si": [2.58, 2.59, 2.64, 2.66, 2.78, 3.09, 3.18, 3.2, 3.24], "W": [2.58, 2.61, 2.62, 2.63, 2.74]}, "next_atom_beyond_those_A": 4.09, "Voronoi_volume_A3": 13.9}, "nearest_atom_to_that_site_now_A": 2.36, "As_to_that_A": 2.36, "over_the_lowest_form_eV": {"r²SCAN": 1.04}}, {"form": "E", "As": {"height_A": 1.22, "neighbours_A": {"Si": [2.47, 2.55, 2.72, 2.75, 2.82, 3.11], "W": [2.47, 2.63, 2.63, 2.69]}, "next_atom_beyond_those_A": 3.48, "Voronoi_volume_A3": 15.0, "from_the_nearest_Si_site_A": 0.11, "Bader_charge_e": -0.68}, "emptiest_Si_site_before_it_was_emptied": {"height_A": 2.45, "neighbours_A": {"Si": [2.58, 2.59, 2.64, 2.66, 2.78, 3.09, 3.18, 3.2, 3.24], "W": [2.58, 2.61, 2.62, 2.63, 2.74]}, "next_atom_beyond_those_A": 4.09, "Voronoi_volume_A3": 13.9}, "nearest_atom_to_that_site_now_A": 2.44, "As_to_that_A": 2.98, "over_the_lowest_form_eV": {"r²SCAN": 1.07}}], "main_hops": [{"hop": 1, "between_forms": ["B", "D"], "atoms_that_move_A": [["As", 2.13]], "As_at_the_top": {"height_A": 2.03, "neighbours_A": {"W": [2.44, 2.46, 2.48, 2.49]}, "next_atom_beyond_those_A": 2.88, "Voronoi_volume_A3": 17.7, "Bader_charge_e": -0.5}, "top_over_its_two_ends_eV": {"r²SCAN": [1.04, 0.4]}, "top_over_the_lowest_form_eV": {"r²SCAN": 1.44}}, {"hop": 2, "between_forms": ["one that isn't listed", "one that isn't listed"], "atoms_that_move_A": [["Si", 2.31]], "Si_at_the_top": {"height_A": 0.75, "neighbours_A": {"Si": [2.3], "W": [2.37, 2.52, 2.52]}, "next_atom_beyond_those_A": 3.01, "Voronoi_volume_A3": 17.7, "Bader_charge_e": -0.16}, "top_over_the_lowest_form_eV": {"r²SCAN": 1.52}}, {"hop": 3, "between_forms": ["one that isn't listed", "D"], "atoms_that_move_A": [["Si", 1.89]], "Si_at_the_top": {"height_A": 1.49, "neighbours_A": {"Si": [2.23, 2.41], "W": [2.48, 2.52, 2.58]}, "next_atom_beyond_those_A": 2.9, "Voronoi_volume_A3": 16.5, "Bader_charge_e": -0.32}, "top_over_the_lowest_form_eV": {"r²SCAN": 1.52}}, {"hop": 4, "between_forms": ["E", "C"], "atoms_that_move_A": [["Si", 2.52]], "Si_at_the_top": {"height_A": 0.75, "neighbours_A": {"Si": [2.22, 2.37], "W": [2.44, 2.52, 2.56]}, "next_atom_beyond_those_A": 2.98, "Voronoi_volume_A3": 16.2}, "top_over_its_two_ends_eV": {"r²SCAN": [0.55, 1.2]}, "top_over_the_lowest_form_eV": {"r²SCAN": 1.61}}], "lowest_route_along_[1-20]": {"hops_in_a_repeat": 20, "repeat_A": {"[1-20]": 5.03, "[21-5]": 3.97}, "highest_hop": 4, "migration_barrier_eV": {"r²SCAN": 1.61, "PBEsol": 1.71, "RPBE": 1.61}}, "lowest_route_along_[21-5]": {"hops_in_a_repeat": 20, "repeat_A": {"[1-20]": 5.03, "[21-5]": 3.97}, "highest_hop": 4, "migration_barrier_eV": {"r²SCAN": 1.61, "PBEsol": 1.71, "RPBE": 1.61}}}], "result": {"in the perfect crystal": {"migration_barrier_eV": {"r²SCAN": 1.0, "PBEsol": 0.99, "RPBE": 0.91}}, "along [1-20]": {"migration_barrier_eV": {"r²SCAN": 1.61, "PBEsol": 1.71, "RPBE": 1.61}}, "along [21-5]": {"migration_barrier_eV": {"r²SCAN": 1.61, "PBEsol": 1.71, "RPBE": 1.61}}, "segregation_energy_eV_negative_if_bound": {"r²SCAN": -0.76, "PBEsol": -0.87, "RPBE": -0.76}, "easiest_direction_less_the_perfect_crystal_eV": {"r²SCAN": 0.61, "PBEsol": 0.71, "RPBE": 0.7}, "agreement": "The methods agree on the sign. In r²SCAN, PBEsol and RPBE the migration barrier is higher along the boundary. They span 0.10 eV, or 14% of the largest.", "log10_rates": {"about": "The common logarithm of (kT/h) exp(−E/kT), per second, with that migration barrier as E. The prefactor is assumed, and entropies and correlation are left out, so it may be off by a few powers of ten. It's for a defect that is already there.", "at_100_C": {"easiest direction": {"r²SCAN": -8.9, "PBEsol": -10.2, "RPBE": -8.9, "spread": 1.3}, "perfect crystal": {"r²SCAN": -0.6, "PBEsol": -0.5, "RPBE": 0.6, "spread": 1.2}}, "at_400_C": {"easiest direction": {"r²SCAN": 1.1, "PBEsol": 0.3, "RPBE": 1.1, "spread": 0.8}, "perfect crystal": {"r²SCAN": 5.7, "PBEsol": 5.7, "RPBE": 6.3, "spread": 0.6}}}}, "structures": {"of": "As in place of Si, with one Si vacancy, at the boundary, relaxed in r²SCAN", "cell_A": [[9.3358, 3.9674, 0.0], [-2.8725, 7.9348, 0.0], [0.0, 0.0, 25.8618]], "boundary_at_z_A": 12.93, "symbols": "W W W W W W W W W Si Si Si Si Si Si Si Si Si Si Si Si Si Si Si Si Si Si W W W W W W W W W W W W W W W W W W W W W W W W W W W W W W W W W W W W W W W W W W W W W Si Si Si Si Si Si Si Si Si Si Si Si Si Si Si Si Si Si Si Si Si Si Si Si Si Si Si Si Si Si Si Si Si Si Si Si Si Si Si Si Si Si Si Si Si Si Si Si Si Si Si Si Si Si Si Si Si Si Si Si Si Si Si Si Si Si Si Si Si Si Si Si Si Si Si Si Si Si Si Si Si Si Si Si Si Si Si Si As", "lowest_form_A": [[5.83, -1.08, 0.0], [2.89, -0.89, 1.57], [2.89, -0.89, 24.29], [7.98, 2.88, 0.0], [5.04, 3.08, 1.57], [5.04, 3.08, 24.29], [10.14, 6.85, 0.0], [7.2, 7.05, 1.57], [7.2, 7.05, 24.29], [1.05, 0.14, 0.0], [3.85, -2.56, 0.0], [2.86, 1.69, 1.21], [5.04, 0.48, 1.99], [5.04, 0.48, 23.87], [2.86, 1.69, 24.65], [3.21, 4.11, 0.0], [6.0, 1.41, 0.0], [5.01, 5.66, 1.21], [7.2, 4.45, 1.99], [7.2, 4.45, 23.87], [5.01, 5.66, 24.65], [5.36, 8.08, 0.0], [8.16, 5.38, 0.0], [7.16, 9.62, 1.21], [9.35, 8.41, 1.99], [9.35, 8.41, 23.87], [7.16, 9.62, 24.65], [2.14, 3.31, 2.96], [4.31, -0.4, 4.35], [1.44, -0.13, 5.78], [5.75, 0.13, 7.17], [2.88, 0.39, 8.6], [5.05, -3.32, 9.98], [4.32, 0.86, 11.37], [1.35, 1.08, 12.93], [4.32, 0.86, 14.49], [5.05, -3.32, 15.89], [2.88, 0.39, 17.26], [5.75, 0.13, 18.69], [1.44, -0.13, 20.08], [4.31, -0.4, 21.52], [2.14, 3.31, 22.9], [4.3, 7.28, 2.96], [6.46, 3.57, 4.35], [3.6, 3.84, 5.78], [7.9, 4.1, 7.18], [5.03, 4.36, 8.6], [7.2, 0.66, 9.97], [6.46, 4.84, 11.39], [3.5, 5.03, 12.93], [6.46, 4.84, 14.47], [7.2, 0.66, 15.89], [5.03, 4.36, 17.26], [7.9, 4.1, 18.69], [3.6, 3.84, 20.09], [6.46, 3.57, 21.52], [4.3, 7.28, 22.9], [6.45, 11.25, 2.96], [8.62, 7.54, 4.35], [5.75, 7.8, 5.78], [10.06, 8.06, 7.17], [7.18, 8.32, 8.62], [9.36, 4.62, 9.99], [8.62, 8.82, 11.38], [5.63, 9.08, 12.93], [8.62, 8.82, 14.48], [9.36, 4.62, 15.88], [7.18, 8.32, 17.24], [10.06, 8.06, 18.69], [5.75, 7.8, 20.08], [8.62, 7.54, 21.51], [6.45, 11.25, 22.9], [5.06, -2.06, 2.45], [2.13, 0.74, 3.43], [4.32, 2.17, 3.87], [4.3, -2.95, 4.85], [1.45, 2.44, 5.28], [3.59, 1.27, 6.25], [3.6, -1.27, 6.71], [5.75, -2.44, 7.68], [2.88, 2.95, 8.11], [2.88, -2.18, 9.08], [5.08, -0.76, 9.53], [2.13, 2.06, 10.51], [2.15, -0.48, 10.95], [4.3, -1.72, 11.71], [3.34, 2.54, 12.93], [4.3, -1.72, 14.15], [2.15, -0.48, 14.92], [2.13, 2.06, 15.35], [5.08, -0.76, 16.34], [2.88, -2.18, 16.78], [2.88, 2.94, 17.76], [5.75, -2.44, 18.18], [3.6, -1.27, 19.15], [3.59, 1.27, 19.62], [1.45, 2.44, 20.58], [4.3, -2.95, 21.01], [4.32, 2.17, 21.99], [2.13, 0.74, 22.43], [5.06, -2.06, 23.41], [7.22, 1.91, 2.46], [4.29, 4.71, 3.43], [6.47, 6.14, 3.87], [6.46, 1.02, 4.85], [3.6, 6.41, 5.28], [5.74, 5.24, 6.26], [5.75, 2.7, 6.71], [7.9, 1.53, 7.68], [5.04, 6.92, 8.13], [5.03, 1.79, 9.08], [7.21, 3.24, 9.54], [4.32, 6.02, 10.58], [4.31, 3.5, 10.96], [6.48, 2.31, 11.7], [8.31, 3.8, 12.93], [6.48, 2.31, 14.16], [4.31, 3.5, 14.9], [4.32, 6.02, 15.28], [7.21, 3.24, 16.32], [5.03, 1.79, 16.78], [5.04, 6.91, 17.73], [7.9, 1.53, 18.18], [5.75, 2.7, 19.15], [5.74, 5.24, 19.61], [3.6, 6.41, 20.58], [6.46, 1.02, 21.01], [6.47, 6.14, 21.99], [4.29, 4.71, 22.43], [7.22, 1.9, 23.41], [9.37, 5.87, 2.46], [6.44, 8.68, 3.43], [8.62, 10.11, 3.87], [8.61, 4.99, 4.85], [5.76, 10.38, 5.28], [7.9, 9.2, 6.26], [7.9, 6.66, 6.72], [10.05, 5.49, 7.68], [7.19, 10.88, 8.11], [7.17, 5.77, 9.11], [9.36, 7.19, 9.53], [6.44, 9.98, 10.5], [6.38, 7.42, 11.13], [8.61, 6.24, 11.73], [10.49, 7.78, 12.93], [7.65, 10.49, 12.93], [8.61, 6.24, 14.13], [6.38, 7.42, 14.73], [6.44, 9.98, 15.36], [9.36, 7.19, 16.33], [7.17, 5.77, 16.75], [7.19, 10.88, 17.75], [10.05, 5.49, 18.18], [7.9, 6.66, 19.14], [7.9, 9.2, 19.6], [5.76, 10.38, 20.58], [8.61, 4.99, 21.01], [8.62, 10.11, 21.99], [6.44, 8.68, 22.43], [9.37, 5.87, 23.41], [6.24, -0.23, 12.93]], "top_of_the_easiest_route_A": [[5.83, -1.08, 0.0], [2.89, -0.89, 1.57], [2.89, -0.89, 24.29], [7.98, 2.88, 0.0], [5.04, 3.08, 1.57], [5.04, 3.08, 24.29], [10.14, 6.85, 0.0], [7.2, 7.05, 1.57], [7.2, 7.05, 24.29], [1.05, 0.14, 0.0], [3.85, -2.56, 0.0], [2.86, 1.69, 1.21], [5.04, 0.48, 1.99], [5.04, 0.48, 23.87], [2.86, 1.69, 24.65], [3.21, 4.11, 0.0], [6.0, 1.41, 0.0], [5.01, 5.66, 1.21], [7.2, 4.45, 1.99], [7.2, 4.45, 23.87], [5.01, 5.66, 24.65], [5.36, 8.08, 0.0], [8.16, 5.38, 0.0], [7.16, 9.62, 1.21], [9.35, 8.41, 1.99], [9.35, 8.41, 23.87], [7.16, 9.62, 24.65], [2.16, 3.32, 2.95], [4.34, -0.4, 4.33], [1.48, -0.13, 5.77], [5.79, 0.13, 7.14], [2.95, 0.38, 8.6], [5.04, -3.35, 9.94], [4.37, 0.9, 11.39], [1.36, 1.07, 12.95], [4.22, 0.89, 14.54], [4.98, -3.33, 15.9], [2.82, 0.38, 17.29], [5.7, 0.13, 18.7], [1.4, -0.14, 20.1], [4.29, -0.4, 21.52], [2.13, 3.31, 22.9], [4.32, 7.28, 2.96], [6.49, 3.57, 4.34], [3.63, 3.84, 5.76], [7.96, 4.1, 7.16], [5.11, 4.32, 8.54], [7.28, 0.69, 10.0], [6.57, 4.85, 11.41], [3.46, 5.02, 13.04], [6.39, 4.84, 14.52], [7.12, 0.65, 15.86], [4.97, 4.36, 17.29], [7.86, 4.09, 18.69], [3.56, 3.83, 20.1], [6.44, 3.57, 21.52], [4.28, 7.28, 22.9], [6.47, 11.25, 2.96], [8.64, 7.54, 4.34], [5.79, 7.8, 5.78], [10.1, 8.06, 7.15], [7.25, 8.34, 8.59], [9.41, 4.63, 9.96], [8.7, 8.84, 11.38], [5.65, 9.05, 12.95], [8.55, 8.81, 14.5], [9.3, 4.61, 15.88], [7.12, 8.32, 17.26], [10.01, 8.06, 18.7], [5.72, 7.8, 20.09], [8.6, 7.53, 21.52], [6.44, 11.24, 22.9], [5.08, -2.06, 2.45], [2.15, 0.74, 3.43], [4.34, 2.18, 3.87], [4.34, -2.95, 4.84], [1.48, 2.44, 5.27], [3.64, 1.27, 6.24], [3.65, -1.27, 6.71], [5.82, -2.45, 7.7], [2.95, 2.94, 8.1], [2.93, -2.16, 9.05], [5.26, -0.76, 9.5], [2.21, 2.07, 10.48], [2.16, -0.45, 10.92], [6.15, -0.07, 13.26], [3.35, 2.56, 12.88], [4.24, -1.7, 14.19], [2.08, -0.49, 14.93], [2.06, 2.06, 15.38], [5.0, -0.76, 16.38], [2.81, -2.19, 16.8], [2.83, 2.94, 17.77], [5.7, -2.45, 18.21], [3.55, -1.28, 19.16], [3.55, 1.26, 19.63], [1.41, 2.44, 20.59], [4.28, -2.96, 21.02], [4.3, 2.17, 22.0], [2.12, 0.74, 22.44], [5.05, -2.06, 23.41], [7.23, 1.91, 2.45], [4.31, 4.71, 3.43], [6.49, 6.14, 3.87], [6.49, 1.02, 4.85], [3.64, 6.41, 5.28], [5.79, 5.24, 6.25], [5.79, 2.7, 6.73], [7.94, 1.52, 7.68], [5.04, 6.89, 8.2], [5.08, 1.8, 9.1], [7.27, 3.22, 9.53], [4.34, 3.66, 10.92], [6.51, 2.31, 11.71], [8.28, 3.81, 13.0], [5.02, 6.69, 12.18], [6.43, 2.33, 14.15], [4.24, 3.48, 14.94], [4.25, 6.02, 15.33], [7.14, 3.23, 16.34], [4.97, 1.79, 16.8], [4.99, 6.91, 17.75], [7.85, 1.52, 18.2], [5.71, 2.7, 19.16], [5.71, 5.24, 19.62], [3.57, 6.4, 20.59], [6.43, 1.01, 21.02], [6.45, 6.14, 22.0], [4.27, 4.71, 22.44], [7.21, 1.9, 23.41], [9.38, 5.87, 2.45], [6.46, 8.68, 3.44], [8.65, 10.11, 3.87], [8.64, 4.99, 4.85], [5.78, 10.38, 5.28], [7.94, 9.2, 6.23], [7.94, 6.66, 6.72], [10.11, 5.5, 7.66], [7.24, 10.89, 8.09], [7.19, 5.74, 9.08], [9.45, 7.2, 9.51], [6.49, 10.01, 10.5], [6.62, 7.46, 10.86], [8.73, 6.24, 11.71], [10.44, 7.72, 13.06], [7.65, 10.49, 12.9], [8.52, 6.22, 14.13], [6.34, 7.41, 14.77], [6.38, 9.98, 15.37], [9.29, 7.18, 16.34], [7.11, 5.76, 16.78], [7.14, 10.88, 17.76], [10.0, 5.49, 18.2], [7.86, 6.66, 19.16], [7.86, 9.2, 19.61], [5.72, 10.37, 20.59], [8.59, 4.98, 21.02], [8.6, 10.1, 22.0], [6.42, 8.67, 22.44], [9.36, 5.87, 23.41], [4.47, -1.7, 11.7]]}, "run_times": ["search for forms and paths on the learned potential PET-MAD (161 atoms): 2,640 s on 16 vCPUs (AMD EPYC).", "r²SCAN relaxations of forms, paths and saddles in the DFT code, 44 runs (80 to 161 atoms): 101 to 2,195 s each on 8 vCPUs (AMD EPYC, AMD EPYC 9755, Intel Xeon).", "search for forms and paths on the learned potential PET-MAD, 15 runs (80 to 161 atoms): 2 to 560 s each on 8 vCPUs (AMD EPYC, Intel Xeon).", "r²SCAN single point, with a search for lower electronic states, in the DFT code, 11 runs (161 to 432 atoms): 30 to 60 s each on one H100.", "PBEsol stresses of the perfect crystal, for its lattice, in the DFT code (3 atoms): 22 s on 16 vCPUs (AMD EPYC).", "PBEsol single point, with a search for lower electronic states, in the DFT code, 4 runs (161 to 432 atoms): 18 to 29 s each on one H100.", "RPBE stresses of the perfect crystal, for its lattice, in the DFT code (3 atoms): 25 s on 16 vCPUs (AMD EPYC).", "RPBE single point, with a search for lower electronic states, in the DFT code, 5 runs (161 to 432 atoms): 17 to 31 s each on one H100.", "r²SCAN single point, with a search for lower electronic states, in the DFT code (162 atoms): 395 s on 16 vCPUs (AMD EPYC).", "PBEsol single point, with a search for lower electronic states, in the DFT code (162 atoms): 15 s on one H200.", "r²SCAN single point, with a search for lower electronic states, in the DFT code, 7 runs (80 to 81 atoms): 202 to 643 s each on 8 vCPUs (AMD EPYC, Intel Xeon).", "PBEsol single point, with a search for lower electronic states, in the DFT code, 4 runs (80 to 81 atoms): 87 to 208 s each on 8 vCPUs (AMD EPYC, Intel Xeon).", "RPBE single point, with a search for lower electronic states, in the DFT code, 4 runs (80 to 81 atoms): 103 to 129 s each on 8 vCPUs (AMD EPYC, Intel Xeon).", "r²SCAN relaxation (80 atoms): 44 s on 8 vCPUs (AMD EPYC).", "r²SCAN relaxation (431 atoms): 18 s on one H100."]}